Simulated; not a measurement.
{"series": "Wet etching by HF₂⁻ with NH₄⁺, with 3 further water molecules: Si(NH₂)₃ bound to SiH₃ through a bridge", "what_changes": "the bridge", "about": "These values are gathered from the members' own records, and the series may have further members that aren't given here. A pair of members is compared in the methods that have both. The methods disagree on it if two put it in opposite orders, each by more than any stated margin, and it's otherwise too close to tell if one is within that margin. Signs are counted likewise. A percentage is null where the mean size is within the margin. Agreement between methods doesn't show that they're right.", "quantities": [{"quantity": "the free-energy barrier at 25 °C, in kJ/mol, as the largest rise from the separate reactants, their complex or an intermediate", "methods_and_checks": ["Each cluster is a free molecule, whose name gives the bond that breaks after a dash, or as atoms 1 and 2 of its SMILES, and one step's rate isn't a film's etch rate. The functionals' values are def2-TZVPD single points by PySCF 2.15.1, in SMD water unless another continuum is named, on B3LYP-D4's structures, which a learned potential proposed, and with B3LYP-D4's vibrations. Any CCSD(T) is Psi4 1.11's DLPNO, with MP2's correction to the basis limit and ωB97M-V's solvation. The separate reactants are the cluster alone, and the etchant with its waters, each at 1 mol/L but for water, which is pure. Every method's barrier is along the path whose top is the lowest found by ωB97M-V, though it may start from a minimum beside that path, and every method's highest free energy is on that same path, which needn't be the lowest by the other methods. These calculations missed their check against measurements. ωB97M-V's barriers are 13 kJ/mol (17%) off on average for molecules in water, and order 49 of 53 clearly different pairs rightly, but its differences are about as far off as the measured ones are large. Against films' etch rates it's 27 kJ/mol (30%) off for Si, Ge and their compounds, and 44 (54%) too low for metals' oxides. It orders only 24 of 35 clear pairs of films rightly, and wrongly makes nitride faster than silica in dilute HF, and Ge slower than Si in H₂O₂.", "The etchant's parts start together, and the cost of bringing them together from a dilute bath is left out."]}, {"quantity": "the path's highest free energy above the separate reactants at 25 °C, in kJ/mol", "methods_and_checks": ["Each cluster is a free molecule, whose name gives the bond that breaks after a dash, or as atoms 1 and 2 of its SMILES, and one step's rate isn't a film's etch rate. The functionals' values are def2-TZVPD single points by PySCF 2.15.1, in SMD water unless another continuum is named, on B3LYP-D4's structures, which a learned potential proposed, and with B3LYP-D4's vibrations. Any CCSD(T) is Psi4 1.11's DLPNO, with MP2's correction to the basis limit and ωB97M-V's solvation. The separate reactants are the cluster alone, and the etchant with its waters, each at 1 mol/L but for water, which is pure. Every method's barrier is along the path whose top is the lowest found by ωB97M-V, though it may start from a minimum beside that path, and every method's highest free energy is on that same path, which needn't be the lowest by the other methods. These calculations missed their check against measurements. ωB97M-V's barriers are 13 kJ/mol (17%) off on average for molecules in water, and order 49 of 53 clearly different pairs rightly, but its differences are about as far off as the measured ones are large. Against films' etch rates it's 27 kJ/mol (30%) off for Si, Ge and their compounds, and 44 (54%) too low for metals' oxides. It orders only 24 of 35 clear pairs of films rightly, and wrongly makes nitride faster than silica in dilute HF, and Ge slower than Si in H₂O₂.", "The etchant's parts start together, and the cost of bringing them together from a dilute bath is left out."], "members": [{"member": "Si(NH₂)₃–OSiH₃", "ωB97M-V": 22.2, "PBE0-D3(BJ)": 21.4, "r²SCAN-D4": 14.8, "LC-ωPBE-D3(BJ)": 18.6, "ωB97M-V in C-PCM": 38.7}, {"member": "Si(NH₂)₃–NHSiH₃", "ωB97M-V": 16.3, "PBE0-D3(BJ)": 20.9, "r²SCAN-D4": 10.3, "LC-ωPBE-D3(BJ)": 16.5, "ωB97M-V in C-PCM": 36.0}, {"member": "Si(NH₂)₃–N(SiH₃)₂", "ωB97M-V": 31.2, "PBE0-D3(BJ)": 29.5, "r²SCAN-D4": 23.9, "LC-ωPBE-D3(BJ)": 37.4, "ωB97M-V in C-PCM": 47.0}], "agreement": {"margin": 4.0, "all methods": {"on_each_member's_sign": {"agree": 3, "disagree": 0}, "on_each_pair's_order": {"agree": 2, "disagree": 0, "too_close_to_tell": 1}}, "PBE0-D3(BJ) against ωB97M-V": {"on_each_member's_sign": {"agree": 3, "disagree": 0}, "on_each_pair's_order": {"agree": 2, "disagree": 0, "too_close_to_tell": 1}, "mean_difference": 0.7, "mean_absolute_difference_as_percent_of_the_mean_size": 10.2, "mean_absolute_difference_in_changes_between_members_as_percent_of_their_mean_size": 42.3}, "r²SCAN-D4 against ωB97M-V": {"on_each_member's_sign": {"agree": 3, "disagree": 0}, "on_each_pair's_order": {"agree": 3, "disagree": 0}, "mean_difference": -6.9, "mean_absolute_difference_as_percent_of_the_mean_size": 29.7, "mean_absolute_difference_in_changes_between_members_as_percent_of_their_mean_size": 9.4}, "LC-ωPBE-D3(BJ) against ωB97M-V": {"on_each_member's_sign": {"agree": 3, "disagree": 0}, "on_each_pair's_order": {"agree": 2, "disagree": 0, "too_close_to_tell": 1}, "mean_difference": 0.933, "mean_absolute_difference_as_percent_of_the_mean_size": 14.3, "mean_absolute_difference_in_changes_between_members_as_percent_of_their_mean_size": 65.8}, "ωB97M-V in C-PCM against ωB97M-V": {"on_each_member's_sign": {"agree": 3, "disagree": 0}, "on_each_pair's_order": {"agree": 2, "disagree": 0, "too_close_to_tell": 1}, "mean_difference": 17.3, "mean_absolute_difference_as_percent_of_the_mean_size": 74.6, "mean_absolute_difference_in_changes_between_members_as_percent_of_their_mean_size": 26.2}}}]}